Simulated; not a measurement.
{"material": "Imm2 Cu₂GeTe₃(101) on R3m InSe(0001)", "family": "metals on semiconductors and insulators", "design": {"substrate": "InSe R3m", "film": "Cu2GeTe3", "fit": 1}, "method": "One abrupt interface between two stoichiometric slabs in vacuum, at 0 K, with the film strained to the substrate. Indices are on the axes of each space group's standard setting. Each crystal was relaxed beforehand in r²SCAN+rVV10 in VASP. The learned potential PET-MAD ranked its faces and endings, and with D3 chose the arrangement, and but for magnetic metals and some other magnets set the film's thinning and inner displacements and each slab's far face, which DFT holds as they are. r²SCAN+rVV10 in our DFT code (PAW, 480 eV, dipole correction) relaxed up to 6 Å on each side of the interface, and the same atoms of each slab alone, for up to three pairs of endings. The values are those of the pair with the highest work of separation less the cost of its two cuts, which is the potential's less what the bare slabs gain in DFT. Band edges are those of the unstrained bulk crystals in HSE06, plus any spin–orbit shift from r²SCAN in VASP, lined up by the atoms' potentials in each slab's middle, and followed to the interface along any field there.", "check_against_measurements": {"summary": "The barriers were compared with published measurements on 249 pairs, whatever face was measured and with a pair's two barriers related by its measured gap, and were 0.45 eV off for electrons and 0.53 for holes (root mean square), with the largest misses on wide gaps. Their differences between two substrates under one metal beat predicting none, though for electrons only narrowly without the gaps of over 5 eV, but those between two metals on one substrate didn't: they were 0.44 eV off against 0.38, though 70% of those measured at 0.2 eV or more had the right sign. The works were compared with those of 62 pairs, mostly from liquid drops on ceramics or glass and then raised by 28% (the median by which the solid metals' calculated surface energies exceed their liquids' measured surface tensions), and were 0.76 J/m² too high on average, most of all on nitrides, SiC and diamond, and their differences were worse than predicting none (1.04 against 0.54 J/m²). The dipole is unchecked. Where two metals' barriers were calculated to differ by 0.65 eV or more, the measured difference was typically a third of that, so a ranking of metals is the calculation's, and may not hold in real contacts. The 25 electron barriers that were calculated at 0.6 eV or less, with 1.5 eV or more for holes, were 0.5 eV too low on average. About a fifth of the library was added after this comparison: most of its magnets, ordered alloys and semimetals, every crystal of over 24 atoms, and those with Pr, Nd or a noble gas. Eleven electron barriers with those metals, seven of them Cr's, were then 0.77 eV off, or 0.43 without Cr on BN, which was 2.2 eV too low. Three more were stopped unfinished.", "properties": {"electron barrier": {"bar": "missed, with an error in a change of substrate of 0.63 eV, against a bar of 0.40 and 1.31 for predicting no change", "least_change_taken_as_resolved": "0.65 eV"}, "hole barrier": {"bar": "missed, with an error in a change of substrate of 0.80 eV, against a bar of 0.40 and 1.71 for predicting no change", "least_change_taken_as_resolved": "0.8 eV"}}, "failed": {"a barrier's change between two metals on one substrate": "an error of 0.44 eV, against a bar of 0.40 and 0.38 for predicting no change", "work of separation": "an error in a change of 1.04 J/m², against a bar of 0.45 and 0.54 for predicting no change"}}, "known_limit": "Against measurements of liquid metals on crystals with a gap, this method's works of separation did worse than predicting no change. They are those of ideal, clean faces, and can be many times the measured ones, above all on diamond, SiC and nitrides. Our DFT code often warns that a k-mesh, which is shifted off Γ, lacks the crystal's symmetry. For 107 bulk crystals with that warning, the HSE06 gaps were within 0.1 eV of VASP's. Its effect on the slabs is untested.", "warnings": ["Nothing tests how far the two crystals would react in time, or whether this interface could be grown. Other faces, endings or oxygen contents can give very different values."], "caution": "Some of these results are doubtful; see the notes after them.", "substrate": {"formula": "InSe", "space_group": "R3m", "lattice_lengths_A": [4.022, 4.022, 25.297], "face": "(0001)", "cells_in_the_ending": 1, "outer_planes_before_relaxing": "Se, In at 1.3 Å", "on_the_relaxed_bare_face": "each element's outermost atom lies at a depth of 0.0 Å for Se and 1.3 Å for In", "hse06_gap_eV": 1.12, "r2scan_rvv10_gap_without_spin_orbit_coupling_eV": 0.8, "spin_orbit_coupling_included": true, "bare_ionisation_energy_eV": 5.68, "bare_electron_affinity_eV": 4.55}, "film": {"formula": "Cu2GeTe3", "space_group": "Imm2", "lattice_lengths_A": [4.28, 12.592, 5.886], "face": "(101)", "cells_in_the_ending": 1, "outer_planes_before_relaxing": "Cu₂Ge, Te₃ at 0.9 Å", "on_the_relaxed_bare_face": "each element's outermost atom lies at a depth of 0.0 Å for Ge, 1.1 Å for Cu and 1.5 Å for Te", "note": "The lattice lengths are the unstrained crystal's, and the bare levels the strained film's.", "bare_work_function_eV": 4.4}, "fit": "1 cell of Cu₂GeTe₃(101) on 3 of InSe(0001), with [1-1-1] along [10-10], in 42.0 Å² and 60 atoms; the film is strained by −4.2% and −4.3% in the plane and +3.4% along its normal", "values": {"electron_barrier_eV": -0.29, "hole_barrier_eV": 1.41, "work_of_separation_J_per_m2": 0.25, "shortest_distance_across_A": 2.42, "interface_dipole_eV": 0.13}, "standard_errors": {"electron_barrier_eV": 0.29, "hole_barrier_eV": 0.29, "interface_dipole_eV": 0.29}, "definitions": {"electron_barrier_eV": "The substrate's conduction edge less the Fermi level.", "hole_barrier_eV": "The Fermi level less the substrate's valence edge.", "work_of_separation_J_per_m2": "The energy to part the interface into two relaxed slabs, with the film still strained.", "shortest_distance_across_A": "The shortest distance between an atom of the substrate and one of the film.", "interface_dipole_eV": "How far joining raises the film's levels against the substrate's, from where a common vacuum level puts them.", "standard_errors": "Rough allowances for tied endings, a field in a slab, charge in r²SCAN's bands or a semimetal's gap on the k-mesh. They aren't statistical, and leave out the method's own error."}, "search": ["the learned potential PET-MAD, with D3's dispersion, relaxed 32 placings, and has a work of separation of 0.39 J/m² for this one", "InSe ends, before relaxing and in one cell of its face, in Se, In at 1.3 Å", "Cu₂GeTe₃ ends, before relaxing and in one cell of its face, in Cu₂Ge, Te₃ at 0.9 Å"], "other_endings": [], "bonding": "shortest distance across 2.42 Å (Cu–Se, the film's atom first); contacts within 1.17 times their covalent radii and 0.7 Å of both atoms' shortest: Cu–Se 4.8 per nm² at 2.42 Å, Ge–Se 2.4 per nm² at 2.78 Å", "structure": {"cell_A": [[0.0, 6.966, 0.0], [-6.033, -3.483, 0.0], [0.0, 0.0, 50.4]], "symbols": "Se In In Se Se In In Se Se In In Se Se In In Se Se In In Se Se In In Se Se In In Se Se In In Se Se In In Se Te Te Te Ge Cu Cu Te Te Te Ge Cu Cu Te Te Te Ge Cu Cu Te Te Te Ge Cu Cu", "substrate_atoms": 36, "positions_from_the_learned_potential_A": [[-2.01, 3.49, 6.96], [-4.02, 2.33, 8.23], [-4.02, 2.32, 11.02], [-0.0, 0.0, 12.29], [-4.02, 2.32, 15.4], [-2.01, 1.16, 16.67], [-2.01, 1.16, 19.46], [-4.02, 2.32, 20.73], [-2.01, 1.16, 23.83], [-4.02, -0.0, 25.08], [-6.01, 3.44, 27.89], [-1.97, 1.14, 29.23], [-4.02, 0.01, 6.96], [-6.03, -1.15, 8.23], [-0.0, 2.32, 11.02], [-2.01, 3.48, 12.29], [-0.0, 2.32, 15.4], [-4.02, -2.32, 16.67], [-4.02, -2.32, 19.46], [0.0, 2.32, 20.73], [-4.02, -2.32, 23.83], [-6.03, -3.48, 25.08], [-1.97, 3.45, 27.88], [-3.99, 4.62, 29.23], [-6.03, -3.48, 6.96], [-2.01, -1.15, 8.23], [-2.01, -1.16, 11.02], [-4.02, 0.0, 12.29], [-2.01, -1.16, 15.4], [-6.03, 1.16, 16.67], [0.0, 4.64, 19.46], [-2.01, -1.16, 20.73], [-0.0, 4.64, 23.83], [-2.02, 3.49, 25.08], [-3.99, -0.01, 27.89], [-6.0, 1.13, 29.23], [-4.19, 2.32, 43.44], [-2.1, -1.03, 43.44], [-0.19, 2.43, 43.44], [-4.15, -2.25, 42.53], [-0.16, 4.71, 42.37], [-2.16, 1.26, 42.38], [-2.17, 1.13, 39.85], [-0.07, 4.77, 39.84], [-4.23, -2.22, 39.78], [-2.09, 3.52, 38.92], [-4.18, 0.09, 38.78], [-0.18, 0.07, 38.79], [-0.1, -0.05, 36.28], [-4.04, 0.1, 36.27], [-2.21, 3.59, 36.22], [-0.06, 2.35, 35.39], [-2.11, -1.08, 35.2], [-4.15, 2.36, 35.2], [-4.02, 2.21, 32.69], [-1.92, 5.86, 32.69], [-0.11, 2.38, 32.66], [-4.0, 4.62, 31.88], [-6.03, 1.18, 31.62], [-2.03, 1.15, 31.62]], "relaxed_positions_A": [[-2.01, 3.49, 6.96], [-4.02, 2.33, 8.23], [-4.02, 2.32, 11.02], [0.0, 0.0, 12.29], [-4.02, 2.32, 15.4], [-2.01, 1.16, 16.67], [-2.01, 1.16, 19.46], [-4.02, 2.32, 20.73], [-2.01, 1.16, 23.83], [-4.02, 0.01, 25.1], [-6.06, 3.45, 27.89], [-2.0, 1.16, 29.25], [-4.02, 0.01, 6.96], [-6.03, -1.15, 8.23], [0.0, 2.32, 11.02], [-2.01, 3.48, 12.29], [0.0, 2.32, 15.4], [-4.02, -2.32, 16.67], [-4.02, -2.32, 19.46], [0.0, 2.32, 20.73], [-4.02, -2.32, 23.83], [-6.04, -3.49, 25.1], [-1.95, 3.44, 27.86], [-3.99, 4.62, 29.1], [-6.03, -3.48, 6.96], [-2.01, -1.15, 8.23], [-2.01, -1.16, 11.02], [-4.02, 0.0, 12.29], [-2.01, -1.16, 15.4], [-6.03, 1.16, 16.67], [0.0, 4.64, 19.46], [-2.01, -1.16, 20.73], [0.0, 4.64, 23.83], [-1.99, 3.47, 25.08], [-4.01, 0.03, 27.89], [-6.03, 1.14, 29.25], [-4.25, 2.36, 43.5], [-2.16, -0.99, 43.49], [-0.26, 2.47, 43.5], [-4.22, -2.21, 42.59], [-0.23, 4.75, 42.43], [-2.22, 1.3, 42.44], [-2.24, 1.18, 39.91], [-0.13, 4.81, 39.9], [-4.29, -2.17, 39.84], [-2.16, 3.56, 38.98], [-4.24, 0.13, 38.84], [-0.24, 0.12, 38.85], [-0.15, -0.03, 36.34], [-4.07, 0.13, 36.33], [-2.25, 3.62, 36.27], [-0.11, 2.37, 35.46], [-2.15, -1.06, 35.24], [-4.19, 2.39, 35.24], [-4.06, 2.23, 32.73], [-1.95, 5.87, 32.73], [-0.12, 2.39, 32.76], [-4.05, 4.65, 31.88], [-6.06, 1.18, 31.67], [-2.05, 1.17, 31.67]], "largest_force_eV_per_A": 0.03}, "notes_on_the_results": {"warnings": ["The Fermi level has reached r²SCAN's own conduction band, whose carriers hold it back, so the barriers are less sure. The edges are read just behind the relaxed atoms.", "A negative barrier's size isn't reliable, since the edges were corrected after the charge had settled, and the k-mesh misses the band's extremum. It means that there is little or no barrier, and that the other is about the gap."]}, "run_times": ["structure search with the learned potential PET-MAD and D3 (60 atoms): 107 s on 16 vCPUs (AMD EPYC).", "r²SCAN+rVV10 potentials and edges of a bulk crystal in our DFT code (4 atoms): 8 s on 16 vCPUs (Intel Xeon).", "HSE06 band edges of a bulk crystal in our DFT code (4 atoms): 13 s on 16 vCPUs (AMD EPYC).", "r²SCAN+rVV10 relaxation of a slab in our DFT code, 3 runs (24 to 60 atoms): 47 to 201 s each on 16 vCPUs (AMD EPYC).", "r²SCAN+rVV10 single point of a slab in our DFT code, 3 runs (24 to 60 atoms): 34 to 160 s each on 16 vCPUs (AMD EPYC, Intel Xeon)."]}